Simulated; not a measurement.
{"material": "Fd-3m TiW(100) [bcc (100)] on Cm B₄C(010)", "family": "metals on semiconductors and insulators", "design": {"substrate": "B4C", "film": "TiW", "fit": 1}, "method": "One abrupt interface between two stoichiometric slabs in vacuum, at 0 K, with the film strained to the substrate. Indices are on the axes of each space group's standard setting. Each crystal was relaxed beforehand in r²SCAN+rVV10 in VASP. The learned potential PET-MAD ranked its faces and endings, and with D3 chose the arrangement, and but for magnetic metals and some other magnets set the film's thinning and inner displacements and each slab's far face, which DFT holds as they are. r²SCAN+rVV10 in our DFT code (PAW, 480 eV, dipole correction) relaxed up to 6 Å on each side of the interface, and the same atoms of each slab alone, for up to three pairs of endings. The values are those of the pair whose joined cell has the lowest energy in that DFT, once their unlike far faces are allowed for. The joined cells have the same atoms, and what one far face costs more than another is taken from single points of the same method, on slabs as wide as one repeat of the ending, which have those far faces, as the potential relaxed them, under the same top. Band edges are those of the unstrained bulk crystals in HSE06, plus any spin–orbit shift, lined up by the atoms' potentials in each slab's middle, and followed to the interface along any field there.", "check_against_measurements": {"summary": "The barriers were compared with published measurements on 249 pairs, whatever face was measured and with a pair's two barriers related by its measured gap, and were 0.45 eV off for electrons and 0.53 for holes (root mean square), with the largest misses on wide gaps. Their differences between two substrates under one metal beat predicting none, though for electrons only narrowly without the gaps of over 5 eV, but those between two metals on one substrate didn't: they were 0.44 eV off against 0.38, though 70% of those measured at 0.2 eV or more had the right sign. The works were compared with those of 62 pairs, mostly from liquid drops on ceramics or glass and then raised by 28% (the median by which the solid metals' calculated surface energies exceed their liquids' measured surface tensions), and were 0.76 J/m² too high on average, most of all on nitrides, SiC and diamond, and their differences were worse than predicting none (1.04 against 0.54 J/m²). The dipole is unchecked. Where two metals' barriers were calculated to differ by 0.65 eV or more, the measured difference was typically a third of that, so a ranking of metals is the calculation's, and may not hold in real contacts. The 25 electron barriers that were calculated at 0.6 eV or less, with 1.5 eV or more for holes, were 0.5 eV too low on average. About a fifth of the library was added after this comparison: most of its magnets, ordered alloys and semimetals, every crystal of over 24 atoms, and those with Pr, Nd or a noble gas. Eleven electron barriers with those metals, seven of them Cr's, were then 0.77 eV off, or 0.43 without Cr on BN, which was 2.2 eV too low. Three more were stopped unfinished.", "properties": {"electron barrier": {"bar": "missed, with an error in a change of substrate of 0.63 eV, against a bar of 0.40 and 1.31 for predicting no change", "least_change_taken_as_resolved": "0.65 eV"}, "hole barrier": {"bar": "missed, with an error in a change of substrate of 0.80 eV, against a bar of 0.40 and 1.71 for predicting no change", "least_change_taken_as_resolved": "0.8 eV"}}, "failed": {"a barrier's change between two metals on one substrate": "an error of 0.44 eV, against a bar of 0.40 and 0.38 for predicting no change", "work of separation": "an error in a change of 1.04 J/m², against a bar of 0.45 and 0.54 for predicting no change"}}, "known_limit": "Against measurements of liquid metals on crystals with a gap, this method's works of separation did worse than predicting no change. They are those of ideal, clean faces, and can be many times the measured ones, above all on diamond, SiC and nitrides.", "warnings": ["B₄C is a small ordered cell, which stands for a crystal whose mixed atoms are usually disordered. Its gap and band edges may differ from a random one's by a few tenths of an eV.", "Real boron carbide's gap is much narrower than any ordered cell's.", "TiW is a small ordered cell, which stands for a crystal whose mixed atoms are usually disordered.", "Nothing tests how far the two crystals would react in time, or whether this interface could be grown. Other faces, endings or oxygen contents can give very different values."], "caution": "Some of these results are doubtful; see the notes after them.", "substrate": {"formula": "B4C", "space_group": "Cm", "lattice_lengths_A": [8.747, 5.592, 5.041], "face": "(010)", "cells_in_the_ending": 1, "outer_planes_before_relaxing": "B, B₂ at 0.5 Å, B at 1.0 Å, B₄C₃ at 1.9 Å (the cut goes through a plane of B₂, and leaves it partly filled, with B)", "on_the_relaxed_bare_face": "each element's outermost atom lies at a depth of 0.0 Å for B and 1.5 Å for C", "hse06_gap_eV": 3.78, "r2scan_rvv10_gap_without_spin_orbit_coupling_eV": 3.19, "spin_orbit_coupling_included": false, "bare_ionisation_energy_eV": 6.12, "bare_electron_affinity_eV": 2.33}, "film": {"formula": "TiW", "space_group": "Fd-3m", "lattice_lengths_A": [6.341, 6.341, 6.341], "face": "(100)", "cells_in_the_ending": 1, "outer_planes_before_relaxing": "TiW, TiW at 1.6 Å", "on_the_relaxed_bare_face": "each element's outermost atom lies at a depth of 0.0 Å for Ti and 0.2 Å for W", "note": "The lattice lengths are the unstrained crystal's, and the bare levels the strained film's.", "bare_work_function_eV": 3.98}, "fit": "4 cells of TiW(100) on 2 of B₄C(010), with [01-1] along [100], in 77.3 Å² and 244 atoms; the film is strained by +0.8% and −4.7% in the plane and +2.6% along its normal", "values": {"electron_barrier_eV": 2.47, "hole_barrier_eV": 1.32, "work_of_separation_J_per_m2": 5.05, "shortest_distance_across_A": 2.09, "interface_dipole_eV": -0.83}, "standard_errors": {}, "definitions": {"electron_barrier_eV": "The substrate's conduction edge less the Fermi level.", "hole_barrier_eV": "The Fermi level less the substrate's valence edge.", "work_of_separation_J_per_m2": "The energy to part the interface into two relaxed slabs, with the film still strained.", "shortest_distance_across_A": "The shortest distance between an atom of the substrate and one of the film.", "interface_dipole_eV": "How far joining raises the film's levels against the substrate's, from where a common vacuum level puts them."}, "search": ["the learned potential PET-MAD, with D3's dispersion, relaxed 32 placings of 2 pairs of endings, and has a work of separation of 5.87 J/m² for this one", "B₄C ends, before relaxing and in one cell of its face, in B, B₂ at 0.5 Å, B at 1.0 Å, B₄C₃ at 1.9 Å (the cut goes through a plane of B₂, and leaves it partly filled, with B)", "TiW ends, before relaxing and in one cell of its face, in TiW, TiW at 1.6 Å", "TiW's indices are on its ordered cell's axes, and its (100) is the (100) face of its parent bcc"], "other_endings": null, "bonding": "shortest distance across 2.09 Å (Ti–B, the film's atom first); contacts within 1.17 times their covalent radii and 0.7 Å of both atoms' shortest: Ti–B 28.5 per nm² at 2.09–2.84 Å, W–B 29.8 per nm² at 2.18–2.86 Å, W–C 1.3 per nm² at 2.19 Å, Ti–C 6.5 per nm² at 2.19–2.53 Å", "structure": {"cell_A": [[-4.211, 7.666, 0.0], [-5.872, -7.666, 0.0], [0.0, 0.0, 43.2]], "symbols": "B B B B B B B B C C C B B B B B B B B B B B B C C C B B B B B B B B B B B B C C C B B B B B B B B B B B B C C C B B B B B B B B B B B B C C C B B B B B B B B B B B B C C C B B B B B B B B B B B B C C C B B B B B B B B B B B B C C C B B B B B B B B B B B B C C C B B B B B B B B B B B B C C C B B B B B B B B B B B B C C C B B B B B B B B B B B B C C C B B B B Ti W Ti W Ti W Ti W Ti W Ti W Ti W Ti W Ti W Ti W Ti W Ti W Ti W Ti W Ti W Ti W Ti W Ti W Ti W Ti W Ti W Ti W Ti W Ti W Ti W Ti W Ti W Ti W Ti W Ti W Ti W Ti W", "substrate_atoms": 180, "positions_from_the_learned_potential_A": [[-3.11, 0.16, 7.09], [-3.4, 1.67, 7.33], [-9.61, 0.52, 7.71], [-7.97, -1.32, 7.83], [-8.01, -3.77, 8.64], [-5.48, -2.45, 8.74], [-6.44, -1.01, 8.62], [-2.0, 1.21, 8.18], [-2.99, 5.29, 8.63], [-0.73, 0.47, 8.57], [-2.81, 2.49, 8.48], [-7.95, -1.13, 9.58], [-6.48, -3.64, 9.51], [-5.86, -6.65, 9.93], [-3.48, 1.95, 9.92], [-6.48, -1.93, 10.1], [-7.95, -2.82, 10.09], [-3.51, 0.2, 10.47], [-5.86, -4.94, 10.45], [-5.05, 0.01, 11.38], [-2.5, 1.42, 11.36], [-3.47, 2.93, 11.37], [-3.88, 5.31, 11.42], [-0.86, 1.49, 11.36], [-2.81, 4.37, 11.41], [-5.76, -1.38, 11.4], [-5.84, -4.93, 12.27], [-3.51, 0.19, 12.28], [-7.94, -2.82, 12.73], [-6.44, -1.91, 12.75], [-3.51, 1.92, 12.8], [-5.83, -6.65, 12.81], [-6.45, -3.64, 13.26], [-7.95, -1.1, 13.27], [-2.11, 3.83, 14.17], [-5.44, -2.41, 14.17], [-6.41, -0.89, 14.17], [-1.78, 1.49, 14.17], [-2.96, 5.34, 14.17], [-0.69, 0.56, 14.17], [-2.85, 2.44, 14.17], [-7.95, -1.1, 15.07], [-6.45, -3.64, 15.08], [-5.83, -6.65, 15.53], [-3.51, 1.92, 15.54], [-6.44, -1.91, 15.59], [-7.94, -2.82, 15.61], [-3.51, 0.19, 16.06], [-5.84, -4.93, 16.07], [-5.04, -0.0, 16.97], [-2.51, 1.42, 16.97], [-3.47, 2.94, 16.97], [-3.89, 5.32, 16.97], [-0.86, 1.51, 16.97], [-2.8, 4.39, 16.97], [-5.78, -1.4, 16.97], [-5.84, -4.93, 17.87], [-3.51, 0.19, 17.87], [-7.94, -2.82, 18.32], [-6.44, -1.91, 18.34], [-3.51, 1.92, 18.39], [-5.83, -6.65, 18.4], [-6.45, -3.64, 18.85], [-7.95, -1.1, 18.86], [-2.12, 3.85, 19.76], [-5.43, -2.42, 19.78], [-6.4, -0.91, 19.76], [-1.72, 1.47, 19.73], [-2.97, 5.34, 19.76], [-0.66, 0.5, 19.73], [-2.79, 2.41, 19.73], [-7.93, -1.1, 20.68], [-6.45, -3.63, 20.63], [-5.8, -6.74, 21.08], [-3.48, 1.86, 21.06], [-6.42, -1.89, 21.22], [-7.98, -2.79, 21.17], [-3.53, 0.13, 21.64], [-5.88, -5.0, 21.49], [-5.06, 0.07, 22.58], [-2.5, 1.35, 22.5], [-3.49, 2.89, 22.45], [-4.1, 5.18, 23.11], [-0.88, 1.4, 22.35], [-2.84, 4.37, 22.49], [-5.8, -1.35, 22.65], [-6.28, -4.92, 23.13], [-7.32, -3.49, 23.3], [-6.71, -1.95, 23.94], [-1.69, 2.9, 24.4], [-8.15, 0.16, 7.09], [-8.44, 1.67, 7.33], [-4.57, 0.52, 7.71], [-2.93, -1.32, 7.83], [-2.97, -3.77, 8.64], [-4.65, 5.21, 8.74], [-1.4, -1.01, 8.62], [-7.04, 1.21, 8.18], [-3.82, -2.38, 8.63], [-5.77, 0.47, 8.57], [-7.85, 2.49, 8.48], [-2.91, -1.13, 9.58], [-5.65, 4.03, 9.51], [-5.03, 1.01, 9.93], [-8.52, 1.95, 9.92], [-5.65, 5.74, 10.1], [-2.91, -2.82, 10.09], [-8.55, 0.2, 10.47], [-5.03, 2.73, 10.45], [-5.88, -7.65, 11.38], [-7.54, 1.42, 11.36], [-4.3, -4.74, 11.37], [-4.71, -2.36, 11.42], [-5.9, 1.49, 11.36], [-3.64, -3.3, 11.41], [-4.93, 6.28, 11.4], [-5.01, 2.73, 12.27], [-8.55, 0.19, 12.28], [-2.9, -2.82, 12.73], [-5.61, 5.76, 12.75], [-8.55, 1.92, 12.8], [-5.0, 1.02, 12.81], [-5.62, 4.02, 13.26], [-2.91, -1.1, 13.27], [-7.15, 3.83, 14.17], [-4.61, 5.25, 14.17], [-1.37, -0.89, 14.17], [-6.82, 1.49, 14.17], [-3.79, -2.33, 14.17], [-5.73, 0.56, 14.17], [-7.89, 2.44, 14.17], [-2.91, -1.1, 15.07], [-5.62, 4.02, 15.08], [-5.0, 1.02, 15.53], [-8.55, 1.92, 15.54], [-5.61, 5.76, 15.59], [-2.9, -2.82, 15.61], [-8.55, 0.19, 16.06], [-5.01, 2.73, 16.07], [-4.21, 7.66, 16.97], [-7.55, 1.42, 16.97], [-4.3, -4.73, 16.97], [-4.72, -2.35, 16.97], [-5.9, 1.51, 16.97], [-3.63, -3.28, 16.97], [-4.95, 6.27, 16.97], [-5.01, 2.73, 17.87], [-8.55, 0.19, 17.87], [-2.9, -2.82, 18.32], [-5.61, 5.76, 18.34], [-8.55, 1.92, 18.39], [-5.0, 1.02, 18.4], [-5.62, 4.02, 18.85], [-2.91, -1.1, 18.86], [-7.15, 3.83, 19.76], [-4.61, 5.26, 19.78], [-1.37, -0.92, 19.77], [-6.8, 1.46, 19.75], [-3.8, -2.36, 19.77], [-5.72, 0.52, 19.74], [-7.87, 2.41, 19.77], [-2.93, -1.15, 20.67], [-5.6, 4.04, 20.64], [-5.0, 0.99, 21.07], [-8.56, 1.86, 21.13], [-5.63, 5.77, 21.24], [-2.9, -2.86, 21.22], [-8.52, 0.15, 21.74], [-4.98, 2.72, 21.46], [-10.03, -0.02, 22.58], [-7.55, 1.41, 22.52], [-4.43, -4.77, 22.58], [-4.73, -2.38, 22.96], [-5.93, 1.57, 22.39], [-3.7, -3.39, 22.51], [-4.99, 6.3, 22.63], [-5.02, 2.64, 23.15], [-3.64, -2.83, 24.1], [-3.33, 0.16, 23.43], [-4.86, 3.88, 24.27], [-6.71, -1.93, 36.11], [-5.77, 0.94, 35.86], [-7.77, -0.02, 34.47], [-4.72, -0.98, 34.45], [-5.77, 0.94, 32.85], [-6.71, -1.93, 32.82], [-4.72, -0.98, 31.21], [-7.77, -0.02, 31.21], [-6.71, -1.93, 29.59], [-5.78, 0.94, 29.6], [-7.79, 0.0, 27.97], [-4.73, -0.95, 27.94], [-5.86, 0.99, 26.3], [-6.71, -1.85, 26.38], [-4.8, -0.95, 24.68], [-8.09, 0.04, 24.38], [-4.6, -5.77, 36.11], [-3.66, -2.9, 35.86], [-5.66, -3.85, 34.47], [-6.82, 2.86, 34.45], [-3.67, -2.89, 32.85], [-4.61, -5.77, 32.82], [-6.82, 2.86, 31.21], [-5.66, -3.85, 31.21], [-4.61, -5.77, 29.6], [-3.66, -2.89, 29.59], [-5.62, -3.86, 27.98], [-6.83, 2.83, 27.99], [-3.61, -2.92, 26.39], [-4.59, -5.84, 26.31], [-6.89, 2.8, 24.29], [-5.62, -3.85, 24.91], [-4.83, 3.82, 36.11], [-3.88, 6.69, 35.86], [-1.67, -1.94, 34.47], [-2.83, 4.77, 34.45], [-3.89, 6.69, 32.85], [-4.83, 3.82, 32.82], [-2.84, 4.77, 31.21], [-1.67, -1.93, 31.21], [-4.83, 3.82, 29.6], [-3.89, 6.69, 29.6], [-1.68, -1.9, 27.94], [-2.83, 4.81, 28.01], [-3.91, 6.7, 26.29], [-4.84, 3.81, 26.49], [-2.77, 4.78, 24.83], [-1.68, -1.91, 24.61], [-2.72, -0.02, 36.11], [-1.78, 2.85, 35.86], [-3.78, 1.9, 34.47], [-0.73, 0.94, 34.45], [-1.78, 2.86, 32.85], [-2.72, -0.02, 32.82], [-0.73, 0.94, 31.21], [-3.78, 1.9, 31.21], [-2.73, -0.03, 29.59], [-1.77, 2.85, 29.6], [-3.79, 1.85, 27.98], [-0.73, 0.9, 27.96], [-1.75, 2.85, 26.56], [-2.73, -0.03, 26.3], [-0.82, 0.88, 24.49], [-3.66, 1.99, 24.76]], "relaxed_positions_A": [[-3.11, 0.16, 7.09], [-3.4, 1.67, 7.33], [-9.61, 0.52, 7.71], [-7.97, -1.32, 7.83], [-8.01, -3.77, 8.64], [-5.48, -2.45, 8.74], [-6.44, -1.01, 8.62], [-2.0, 1.21, 8.18], [-2.99, 5.29, 8.63], [-0.73, 0.47, 8.57], [-2.81, 2.49, 8.48], [-7.95, -1.13, 9.58], [-6.48, -3.64, 9.51], [-5.86, -6.65, 9.93], [-3.48, 1.95, 9.92], [-6.48, -1.93, 10.1], [-7.95, -2.82, 10.09], [-3.51, 0.2, 10.47], [-5.86, -4.94, 10.45], [-5.05, 0.01, 11.38], [-2.5, 1.42, 11.36], [-3.47, 2.93, 11.37], [-3.88, 5.31, 11.42], [-0.86, 1.49, 11.36], [-2.81, 4.37, 11.41], [-5.76, -1.38, 11.4], [-5.84, -4.93, 12.27], [-3.51, 0.19, 12.28], [-7.94, -2.82, 12.73], [-6.44, -1.91, 12.75], [-3.51, 1.92, 12.8], [-5.83, -6.65, 12.81], [-6.45, -3.64, 13.26], [-7.95, -1.1, 13.27], [-2.11, 3.83, 14.17], [-5.44, -2.41, 14.17], [-6.41, -0.89, 14.17], [-1.78, 1.49, 14.17], [-2.96, 5.34, 14.17], [-0.69, 0.56, 14.17], [-2.85, 2.44, 14.17], [-7.95, -1.1, 15.07], [-6.45, -3.64, 15.08], [-5.83, -6.65, 15.53], [-3.51, 1.92, 15.54], [-6.44, -1.91, 15.59], [-7.94, -2.82, 15.61], [-3.51, 0.19, 16.06], [-5.84, -4.93, 16.07], [-5.04, -0.0, 16.97], [-2.51, 1.42, 16.97], [-3.47, 2.94, 16.97], [-3.89, 5.32, 16.97], [-0.86, 1.51, 16.97], [-2.8, 4.39, 16.97], [-5.78, -1.4, 16.97], [-5.84, -4.93, 17.87], [-3.51, 0.19, 17.87], [-7.94, -2.82, 18.32], [-6.44, -1.91, 18.34], [-3.51, 1.92, 18.39], [-5.83, -6.65, 18.4], [-6.45, -3.64, 18.85], [-7.95, -1.1, 18.86], [-2.11, 3.84, 19.76], [-5.44, -2.41, 19.78], [-6.41, -0.9, 19.77], [-1.75, 1.46, 19.75], [-2.97, 5.35, 19.76], [-0.68, 0.51, 19.74], [-2.8, 2.42, 19.73], [-7.94, -1.09, 20.68], [-6.45, -3.63, 20.64], [-5.81, -6.73, 21.09], [-3.47, 1.86, 21.07], [-6.42, -1.88, 21.23], [-7.98, -2.78, 21.18], [-3.53, 0.15, 21.62], [-5.86, -4.99, 21.52], [-5.03, 0.1, 22.6], [-2.5, 1.35, 22.5], [-3.49, 2.91, 22.47], [-4.08, 5.18, 23.09], [-0.89, 1.41, 22.38], [-2.84, 4.37, 22.5], [-5.84, -1.31, 22.7], [-6.25, -4.94, 23.16], [-7.34, -3.47, 23.35], [-6.78, -1.87, 23.97], [-1.69, 2.91, 24.42], [-8.15, 0.16, 7.09], [-8.44, 1.67, 7.33], [-4.57, 0.52, 7.71], [-2.93, -1.32, 7.83], [-2.97, -3.77, 8.64], [-4.65, 5.21, 8.74], [-1.4, -1.01, 8.62], [-7.04, 1.21, 8.18], [-3.82, -2.38, 8.63], [-5.77, 0.47, 8.57], [-7.85, 2.49, 8.48], [-2.91, -1.13, 9.58], [-5.65, 4.03, 9.51], [-5.03, 1.01, 9.93], [-8.52, 1.95, 9.92], [-5.65, 5.74, 10.1], [-2.91, -2.82, 10.09], [-8.55, 0.2, 10.47], [-5.03, 2.73, 10.45], [-5.88, -7.65, 11.38], [-7.54, 1.42, 11.36], [-4.3, -4.74, 11.37], [-4.71, -2.36, 11.42], [-5.9, 1.49, 11.36], [-3.64, -3.3, 11.41], [-4.93, 6.28, 11.4], [-5.01, 2.73, 12.27], [-8.55, 0.19, 12.28], [-2.9, -2.82, 12.73], [-5.61, 5.76, 12.75], [-8.55, 1.92, 12.8], [-5.0, 1.02, 12.81], [-5.62, 4.02, 13.26], [-2.91, -1.1, 13.27], [-7.15, 3.83, 14.17], [-4.61, 5.25, 14.17], [-1.37, -0.89, 14.17], [-6.82, 1.49, 14.17], [-3.79, -2.33, 14.17], [-5.73, 0.56, 14.17], [-7.89, 2.44, 14.17], [-2.91, -1.1, 15.07], [-5.62, 4.02, 15.08], [-5.0, 1.02, 15.53], [-8.55, 1.92, 15.54], [-5.61, 5.76, 15.59], [-2.9, -2.82, 15.61], [-8.55, 0.19, 16.06], [-5.01, 2.73, 16.07], [-4.21, 7.66, 16.97], [-7.55, 1.42, 16.97], [-4.3, -4.73, 16.97], [-4.72, -2.35, 16.97], [-5.9, 1.51, 16.97], [-3.63, -3.28, 16.97], [-4.95, 6.27, 16.97], [-5.01, 2.73, 17.87], [-8.55, 0.19, 17.87], [-2.9, -2.82, 18.32], [-5.61, 5.76, 18.34], [-8.55, 1.92, 18.39], [-5.0, 1.02, 18.4], [-5.62, 4.02, 18.85], [-2.91, -1.1, 18.86], [-7.15, 3.83, 19.77], [-4.62, 5.26, 19.78], [-1.38, -0.91, 19.77], [-6.82, 1.46, 19.76], [-3.8, -2.34, 19.77], [-5.73, 0.53, 19.74], [-7.88, 2.42, 19.77], [-2.93, -1.14, 20.67], [-5.62, 4.04, 20.65], [-5.0, 0.99, 21.07], [-8.57, 1.87, 21.13], [-5.64, 5.76, 21.24], [-2.93, -2.85, 21.24], [-8.52, 0.15, 21.73], [-4.97, 2.72, 21.49], [-10.03, -0.02, 22.61], [-7.53, 1.4, 22.52], [-4.42, -4.8, 22.59], [-4.93, -2.51, 23.09], [-5.92, 1.57, 22.41], [-3.75, -3.36, 22.53], [-4.99, 6.3, 22.63], [-5.02, 2.65, 23.18], [-3.68, -2.84, 24.14], [-3.32, 0.16, 23.44], [-4.87, 3.86, 24.35], [-6.74, -1.94, 36.17], [-5.8, 0.93, 35.91], [-7.8, -0.03, 34.52], [-4.75, -0.99, 34.51], [-5.81, 0.93, 32.91], [-6.75, -1.94, 32.87], [-4.75, -0.99, 31.27], [-7.8, -0.03, 31.27], [-6.74, -1.94, 29.63], [-5.81, 0.92, 29.64], [-7.82, -0.01, 28.0], [-4.76, -0.97, 27.98], [-5.89, 1.0, 26.32], [-6.73, -1.84, 26.45], [-4.82, -0.93, 24.67], [-8.13, 0.09, 24.38], [-4.64, -5.78, 36.17], [-3.7, -2.91, 35.91], [-5.69, -3.86, 34.52], [-6.86, 2.85, 34.51], [-3.7, -2.9, 32.91], [-4.64, -5.78, 32.87], [-6.86, 2.85, 31.27], [-5.69, -3.86, 31.27], [-4.63, -5.78, 29.65], [-3.7, -2.9, 29.63], [-5.64, -3.9, 28.03], [-6.84, 2.83, 28.07], [-3.61, -2.97, 26.43], [-4.63, -5.86, 26.38], [-6.91, 2.82, 24.29], [-5.66, -3.82, 24.97], [-4.86, 3.81, 36.17], [-3.92, 6.68, 35.91], [-1.7, -1.95, 34.52], [-2.87, 4.76, 34.51], [-3.92, 6.68, 32.91], [-4.86, 3.8, 32.87], [-2.87, 4.76, 31.27], [-1.7, -1.94, 31.27], [-4.86, 3.8, 29.63], [-3.92, 6.69, 29.64], [-1.73, -1.92, 28.01], [-2.87, 4.8, 28.06], [-3.98, 6.71, 26.32], [-4.87, 3.81, 26.57], [-2.8, 4.81, 24.84], [-1.74, -1.92, 24.52], [-2.75, -0.03, 36.17], [-1.81, 2.84, 35.91], [-3.81, 1.89, 34.52], [-0.76, 0.93, 34.51], [-1.82, 2.85, 32.91], [-2.76, -0.03, 32.87], [-0.76, 0.93, 31.27], [-3.81, 1.89, 31.27], [-2.78, -0.05, 29.63], [-1.82, 2.83, 29.65], [-3.81, 1.83, 28.03], [-0.78, 0.89, 28.01], [-1.79, 2.84, 26.59], [-2.76, -0.07, 26.33], [-0.81, 0.92, 24.52], [-3.66, 1.98, 24.8]], "largest_force_eV_per_A": 0.043}, "notes_on_the_results": {"warnings": ["Alone, the slab of B₄C has states deep in its gap, as a face that isn't fully reconstructed does. Its bare levels, the dipole and the work may therefore be far from a real surface's, and so may the line-up where the crystals hardly bond.", "The joined cell has rearranged, moving an atom of B in B₄C by 2.9 Å, and another search could end elsewhere.", "The comparison with measurements ranked the pairs of endings by their works of separation less the learned potential's costs of cutting their faces, and wasn't repeated with this ranking."], "why_null": "Values of other_endings that aren't known to be sound are left out."}, "run_times": ["structure search with the learned potential PET-MAD and D3 (244 atoms): 968 s on 16 vCPUs (AMD EPYC).", "r²SCAN+rVV10 potentials and edges of a bulk crystal in our DFT code (15 atoms): 5 s on 16 vCPUs (AMD EPYC).", "HSE06 band edges of a bulk crystal in our DFT code (15 atoms): 6 s on 16 vCPUs (AMD EPYC).", "r²SCAN+rVV10 relaxation of a slab in our DFT code, 5 runs (64 to 244 atoms): 51 to 876 s each on 16 vCPUs (Intel Xeon).", "r²SCAN+rVV10 single point of a slab in our DFT code, 5 runs (64 to 244 atoms): 66 to 418 s each on 16 vCPUs (Intel Xeon).", "r²SCAN+rVV10 single points of two or three slabs that differ in their far faces, for the ranking, in our DFT code (90 atoms): 54 s on 16 vCPUs (Intel Xeon).", "HSE06 band edges of B₄C, at listed points and over the zone, in our DFT code (15 atoms): 14 s on 16 vCPUs (AMD EPYC)."]}